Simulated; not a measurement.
{"material": "Al2Ti", "structure_type": "space group Cmmm", "space_group": "Cmmm (65)", "method": "Plane-wave PAW DFT, on a perfect, fully ordered crystal. r²SCAN, PBEsol and RPBE each relaxed it at 0 K within its space group, and searched its primitive cell for a lower electronic or magnetic state. Each keeps its own lattice. The main method is r²SCAN, whose lattice and moments any further method takes, with no such search. Spin–orbit coupling is left out unless it's named. The values are thermal means at 295 K over the interpolated bands' Fermi surface, of both spins. ρλ is the resistivity times the mean free path if every state has the same path, and at equal specularity and reflection a lower one usually means that walls and grain boundaries cost less. Its mean is that of the mean conductivity. The ballistic conductance is per area of the named plane. Sheets are counted in the double-zone scheme where the space group sticks bands together. A separate HSE06 run did search for a lower state, and the doubts give its result. These values have no lab check of their own.", "conventional_cell_by_method": {"r²SCAN": {"a_A": 3.9137, "b_A": 12.0748, "c_A": 3.9914}, "PBEsol": {"a_A": 3.9009, "b_A": 12.0533, "c_A": 3.9702}, "RPBE": {"a_A": 3.9624, "b_A": 12.2375, "c_A": 4.039}}, "primitive_cell_in_r²SCAN": {"vectors_A": [[1.9569, -6.0374, 0.0], [1.9569, 6.0374, 0.0], [0.0, 0.0, 3.9914]], "fractional_sites": [["Ti", 0.8436, 0.1564, 0.0], ["Ti", 0.1564, 0.8436, 0.0], ["Al", 0.5, 0.5, 0.0], ["Al", 0.0, 0.0, 0.5], ["Al", 0.6725, 0.3275, 0.5], ["Al", 0.3275, 0.6725, 0.5]]}, "by_method": {"r²SCAN": {"rho_lambda_1e-16_ohm_m2": {"along a": 14.6, "along b": 19.6, "along c": 24.7, "mean": 18.8}, "ballistic_conductance_1e15_S_m2": {"(001)": 0.328, "(100)": 0.474, "(010)": 0.402, "(110)": 0.46, "(101)": 0.423, "(011)": 0.336, "(111)": 0.418, "mean over all planes": 0.4}, "area_of_both_spins_per_A2": 16.3, "mean_speed_1e5_m_s": 4.97, "states_per_eV_and_atom": 0.364}, "PBEsol": {"rho_lambda_1e-16_ohm_m2": {"along a": 14.4, "along b": 20.1, "along c": 24.2, "mean": 18.7}, "ballistic_conductance_1e15_S_m2": {"(001)": 0.332, "(100)": 0.477, "(010)": 0.395, "(110)": 0.463, "(101)": 0.429, "(011)": 0.338, "(111)": 0.423, "mean over all planes": 0.401}, "area_of_both_spins_per_A2": 16.4, "mean_speed_1e5_m_s": 4.48, "states_per_eV_and_atom": 0.409}, "RPBE": {"rho_lambda_1e-16_ohm_m2": {"along a": 14.9, "along b": 20.7, "along c": 25.0, "mean": 19.3}, "ballistic_conductance_1e15_S_m2": {"(001)": 0.322, "(100)": 0.461, "(010)": 0.384, "(110)": 0.448, "(101)": 0.415, "(011)": 0.327, "(111)": 0.409, "mean over all planes": 0.389}, "area_of_both_spins_per_A2": 15.8, "mean_speed_1e5_m_s": 4.38, "states_per_eV_and_atom": 0.426}, "r²SCAN with spin–orbit coupling": {"rho_lambda_1e-16_ohm_m2": {"along a": 14.6, "along b": 19.7, "along c": 24.7, "mean": 18.8}, "ballistic_conductance_1e15_S_m2": {"(001)": 0.327, "(100)": 0.473, "(010)": 0.401, "(110)": 0.459, "(101)": 0.422, "(011)": 0.335, "(111)": 0.417, "mean over all planes": 0.399}, "area_of_both_spins_per_A2": 16.3, "mean_speed_1e5_m_s": 4.96, "states_per_eV_and_atom": 0.363}, "LAK": {"rho_lambda_1e-16_ohm_m2": {"along a": 14.7, "along b": 19.8, "along c": 24.3, "mean": 18.8}, "ballistic_conductance_1e15_S_m2": {"(001)": 0.33, "(100)": 0.472, "(010)": 0.399, "(110)": 0.458, "(101)": 0.422, "(011)": 0.338, "(111)": 0.417, "mean over all planes": 0.399}, "area_of_both_spins_per_A2": 16.3, "mean_speed_1e5_m_s": 5.15, "states_per_eV_and_atom": 0.35}, "TASK": {"rho_lambda_1e-16_ohm_m2": {"along a": 14.8, "along b": 20.0, "along c": 23.8, "mean": 18.8}, "ballistic_conductance_1e15_S_m2": {"(001)": 0.335, "(100)": 0.47, "(010)": 0.396, "(110)": 0.456, "(101)": 0.422, "(011)": 0.343, "(111)": 0.416, "mean over all planes": 0.399}, "area_of_both_spins_per_A2": 16.3, "mean_speed_1e5_m_s": 5.45, "states_per_eV_and_atom": 0.325}, "HSE06": {"rho_lambda_1e-16_ohm_m2": {"along a": 14.9, "along b": 19.1, "along c": 24.3, "mean": 18.7}, "ballistic_conductance_1e15_S_m2": {"(001)": 0.334, "(100)": 0.471, "(010)": 0.407, "(110)": 0.457, "(101)": 0.42, "(011)": 0.34, "(111)": 0.414, "mean over all planes": 0.401}, "area_of_both_spins_per_A2": 16.3, "mean_speed_1e5_m_s": 6.45, "states_per_eV_and_atom": 0.268}}, "mean_rho_lambda": {"range_across_methods_as_percent_of_their_mean": 3.2, "over_copper's_in_the_same_functional": {"r²SCAN": 2.85, "PBEsol": 2.86, "RPBE": 2.79, "r²SCAN with spin–orbit coupling": 2.85, "LAK": 2.85, "TASK": 2.86, "HSE06": 2.84}}, "sheets_in_r²SCAN_at_0_K_with_at_least_1_percent_of_the_area": [{"copies": 1, "form": "open", "percent_of_the_area": 48.0, "mean_speed_1e5_m_s": 4.79}, {"copies": 1, "form": "open", "percent_of_the_area": 41.0, "mean_speed_1e5_m_s": 5.38}, {"copies": 1, "form": "closed, around holes", "percent_of_the_area": 7.5, "mean_speed_1e5_m_s": 4.27}, {"copies": 2, "form": "closed, around electrons", "percent_of_the_area": 2.8, "mean_speed_1e5_m_s": 3.89}], "percent_of_the_projected_states_within_0.1_eV_of_the_Fermi_level_in_r²SCAN": {"Ti s": 2, "Ti p": 1, "Ti d": 73, "Al s": 3, "Al p": 19, "Al d": 2}, "notes_on_the_results": {"doubts": ["In HSE06 the program warned of a possible lower state, with a gap or unpaired spins, though true metals can get that warning too. A search of the primitive cell found none."]}, "run_times": ["r²SCAN relaxation of the crystal, with a search for lower electronic states, in the DFT code (6 atoms): 129 s on 16 vCPUs (AMD EPYC).", "PBEsol relaxation of the crystal, with a search for lower electronic states, in the DFT code (6 atoms): 76 s on 32 vCPUs (AMD EPYC).", "RPBE relaxation of the crystal, with a search for lower electronic states, in the DFT code (6 atoms): 61 s on 32 vCPUs (AMD EPYC).", "r²SCAN Fermi surface, in the DFT code (6 atoms): 21 s on 16 vCPUs (AMD EPYC).", "PBEsol Fermi surface, in the DFT code (6 atoms): 14 s on 16 vCPUs (AMD EPYC).", "RPBE Fermi surface, in the DFT code (6 atoms): 10 s on 16 vCPUs (AMD EPYC).", "r²SCAN with spin–orbit coupling Fermi surface, in the DFT code (6 atoms): 42 s on 16 vCPUs (AMD EPYC).", "LAK Fermi surface, in the DFT code (6 atoms): 19 s on 16 vCPUs (AMD EPYC).", "TASK Fermi surface, in the DFT code (6 atoms): 22 s on 16 vCPUs (AMD EPYC).", "HSE06 Fermi surface, in the DFT code (6 atoms): 32 s on 16 vCPUs (AMD EPYC).", "HSE06 Fermi surface after a search for lower electronic states, in the DFT code (6 atoms): 129 s on 16 vCPUs (AMD EPYC)."]}